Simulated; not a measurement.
{"formula": "Fr6H5F", "space_group": "C2/m", "property": "relaxed structure and formation energy", "method": {"name": "r²SCAN+rVV10", "program": "dft", "known_error": "On compounds with a large volume per atom in our tests, it missed measured formation enthalpies by 0.06 eV per atom and volumes by 1.7% on average."}, "notes": ["A learned potential took the relaxation's first steps, and DFT finished it. No distortion of lower symmetry was looked for, except any that an order of spins or orbitals brings, so the crystal may be unstable against one.", "The values with spin–orbit coupling rest on a further run, with no atom moved. All the others leave it out.", "The hull is built from a list of measured and predicted phases of these elements, in the same method. Most of those were relaxed by a learned potential and then loosely by DFT, which in a few left the potential's cell as it was.", "The formation energy leaves out zero-point energy, which matters with so much hydrogen.", "A label such as Fr1 counts that element's sites, in the structure's order.", "The formation energy is relative to bcc Fr (a calculated form, as the solid has never been made), H₂ molecules and F₂ molecules.", "Our list of phases has no other structure of this formula, so none was compared.", "Nearly all the compounds of Fr from which the hull is built are copies of like elements' compounds, so a missing competing phase is likelier than usual.", "Francium has no stable isotope, so this crystal is radioactive.", "The gap in r²SCAN+rVV10 is typically 20 to 30% too narrow, by our tests."], "structure": {"cell": {"a": 7.759, "b": 13.446, "c": 7.769, "beta": 109.57}, "sites": [["Fr", "4i", 0.258, 0, 0.7438], ["Fr", "8j", 0.2435, 0.3378, 0.7447], ["H", "2a", 0, 0, 0], ["H", "4g", 0, 0.3307, 0], ["H", "4h", 0, 0.1655, 0.5], ["F", "2d", 0, 0.5, 0.5]], "relaxed_in": "r²SCAN+rVV10", "before_relaxation": {"source": "a guess, made by putting other elements into another crystal's structure, with its cell estimated from like compounds, by learned potentials and a fit to DFT's volumes", "space_group": "C2/m", "cell": {"a": 7.955, "b": 13.762, "c": 7.95, "beta": 109.46}, "sites": [["Fr", "4i", 0.2613, 0, 0.7419], ["Fr", "8j", 0.2427, 0.3397, 0.7456], ["H", "2a", 0, 0, 0], ["H", "4g", 0, 0.3292, 0], ["H", "4h", 0, 0.1657, 0.5], ["F", "2d", 0, 0.5, 0.5]]}}, "values": {"formation_energy_eV_per_atom": -0.659, "energy_above_hull_meV_per_atom": 1, "band_gap_eV": 2.47, "gap_is_direct": true, "least_direct_gap_eV": 2.47, "density_g_per_cm3": 5.92, "volume_Å3_per_atom": 31.82, "magnetic_order": "none", "formation_energy_with_spin_orbit_eV_per_atom": -0.664, "band_gap_with_spin_orbit_eV": 2.46, "least_direct_gap_with_spin_orbit_eV": 2.46, "dimensions_of_bonding": 3, "is_polar": false, "nearest_neighbours_Å": {"Fr–F": 3.08, "Fr–H": 3.16}, "neighbours": {"Fr1": "1 F at 3.08 Å and 5 H (2 at 3.16, 2 at 3.19 and 1 at 3.26 Å) [FrFH₅ octahedron]", "Fr2": "1 F at 3.09 Å and 5 H at 3.16 to 3.22 Å [FrFH₅ octahedron]", "H1": "6 Fr (4 at 3.16 and 2 at 3.26 Å)", "H2": "6 Fr (2 at 3.17, 2 at 3.19 and 2 at 3.22 Å)", "H3": "6 Fr (2 at 3.16 and 4 at 3.18 Å)", "F": "6 Fr (2 at 3.08 and 4 at 3.09 Å)"}, "lowest_mixture_of_other_formulas": [{"formula": "FrH", "space_group": "Fm-3m", "share_of_atoms": 0.833, "formation_energy_eV_per_atom": -0.226, "structure_is_by_analogy": true}, {"formula": "FrF", "space_group": "Fm-3m", "share_of_atoms": 0.167, "formation_energy_eV_per_atom": -2.829, "structure_is_by_analogy": true}], "energy_above_that_mixture_meV_per_atom": 1}, "notes_on_the_results": {"notes": ["The relaxed crystal is itself among the listed phases, one built by analogy with a form of Cs₆H₅F.", "No moments survive from a start with parallel spins.", "The band gap is direct, at Γ. The conduction bands are as low at the zone-boundary point k = (0.5, 0.5, −0.5), to within 0.01 eV. Here k is in the reciprocal axes of the conventional cell."]}, "run_times": {"relaxation_and_ground_state": ["The learned potential PET-MAD, first guess at the structure, which DFT may not use (12 atoms): 18 s on 4 vCPUs (AMD EPYC).", "r²SCAN+rVV10 single point, 2 runs (12 atoms, 3×3×3 k-mesh): 17 s and 37 s (spin-polarised) on 4 vCPUs (AMD EPYC).", "r²SCAN+rVV10 single point (12 atoms, 108 k-points): 22 s on 16 vCPUs (Intel Xeon).", "r²SCAN+rVV10 relaxation (12 atoms, 3×3×3 k-mesh, 5 steps): 42 s on 16 vCPUs (Intel Xeon).", "r²SCAN+rVV10 single point with band energies, 2 runs (12 atoms, 3×3×3 k-mesh): 18 s (bands at 37 k-points) and 26 s (bands at 80 k-points) on 16 vCPUs (Intel Xeon).", "r²SCAN+rVV10+SOC single point with band energies (12 atoms, 3×3×3 k-mesh, bands at 8 k-points): 35 s on 16 vCPUs (AMD EPYC).", "Together these used 43 vCPU-minutes."]}}